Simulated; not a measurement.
{"formula": "YP7", "space_group": "P2_1/c", "property": "band gap", "method": {"name": "HSE06, without phonons or spin–orbit coupling, but for the values that name the coupling", "program": "dft", "known_error": "In our tests on 150 semiconductors to which it gave 1 to 4 eV, HSE06 missed the measured gap by 0.3 eV on average, and was up to about 1 eV too narrow in ionic ones."}, "notes": ["HSE06's band edges were sought on its k-mesh, at points where the ground state's bands lie at or near their edges, and where its own levels pointed to a narrower gap. So a place that symmetry doesn't fix is usually taken from those bands, and is only rough.", "Coordinates of k are in the reciprocal axes of the conventional cell."], "structure": {"cell": {"a": 6.787, "b": 11.562, "c": 10.046, "beta": 128.75}, "sites": [["Y", "4e", 0.1107, 0.152, 0.2166], ["P", "4e", 0.1653, 0.0131, 0.5052], ["P", "4e", 0.2545, 0.5969, 0.6713], ["P", "4e", 0.2834, 0.72, 0.2503], ["P", "4e", 0.3064, 0.1905, 0.0282], ["P", "4e", 0.3068, 0.0321, 0.9092], ["P", "4e", 0.3066, 0.6619, 0.0494], ["P", "4e", 0.361, 0.1155, 0.738]], "relaxed_in": "r²SCAN", "starting_structure": "a guess, made by putting other elements into another crystal's structure, and relaxing or resizing it with learned potentials"}, "values": {"band_gap_eV": 1.14, "gap_type": "indirect", "valence_top_at": "near k = (0.21, 0.33, 0.2)", "conduction_bottom_at": "near k = (0.5, 0.28, 0)", "least_direct_gap_eV": 1.32, "least_direct_gap_at": "near k = (0.41, 0.01, −0.85)", "band_gap_with_spin_orbit_eV": 1.14}, "ground_state": {"method": "r²SCAN", "program": "dft", "energy_above_hull_meV_per_atom": 49, "band_gap_eV": 0.77, "magnetic_order": "none"}, "notes_on_the_results": {"notes": ["At their nearest, the two edges' k-points lie 0.28 Å⁻¹ apart.", "Spin–orbit coupling doesn't change the gap in r²SCAN on this structure, and so is taken not to change HSE06's."]}, "run_times": {"this_property": ["HSE06 single point with band energies (32 atoms, 24 k-points, bands at 7 k-points): 47 s on 32 vCPUs (AMD EPYC).", "r²SCAN+SOC single point with band energies (32 atoms, 24 k-points, with a search for the band edges over many further k-points): 41 s on 16 vCPUs (AMD EPYC).", "Together these used 36 vCPU-minutes.", "Of these, the runs added for a study of the band edges with spin–orbit coupling (methods run: r²SCAN+SOC) used 11 vCPU-minutes.", "A calculation may also rest on runs that weren't added for it."]}}